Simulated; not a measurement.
{"series": "On Co(0001) with an adatom, one Co atom takes 2 Cl and then 2 of a neutral base", "what_changes": "the ligand", "about": "These values are gathered from the members' own records, and the series may have further members that aren't given here. A pair of members is compared in the methods that have both. The methods disagree on it if two put it in opposite orders, each by more than any stated margin, and it's otherwise too close to tell if one is within that margin. Signs are counted likewise. A percentage is null where the mean size is within the margin. Agreement between methods doesn't show that they're right.", "quantities": [{"quantity": "the energy to take up the last ligand, in eV", "methods_and_checks": ["A model of a step in thermal atomic layer etching. Materials and reagents are varied systematically, so this pair needn't be a known or workable etch. Each value is the energy of its equation's right side less the left, so a large positive one is a very unfavourable step. What isn't in square brackets is a gas. Each gas is the one written molecule, though some would condense or form dimers, as those of Al and Ga do strongly. Plane-wave PAW DFT, with no zero-point terms. Learned potentials proposed the structures, r²SCAN+rVV10 converged them, and any other method is a single point on those. RPBE has no dispersion term, so can put a state that dispersion binds, as it does a large adsorbed molecule, far too high. This sort of step hasn't been checked against measurements on surfaces."], "members": [{"member": "CO", "note": "[Co with 2 Cl and 1 CO] + CO → [Co with 2 Cl and 2 CO]. No carbonyl was checked against measurements, and these methods may all bind CO far too strongly. The hybrids bind two CO to gaseous CoCl₂, NiCl₂ and CuCl 24 to 59% more weakly than r²SCAN+rVV10 does. By a learned potential, the surface with 2 Cl and 2 CO on its Co atom is metastable by about 1.2 eV.", "r²SCAN+rVV10": -1.43, "rev-vdW-DF2": -1.34, "RPBE": -0.87}, {"member": "NH₃", "note": "[Co with 2 Cl and 1 NH₃] + NH₃ → [Co with 2 Cl and 2 NH₃]. By a learned potential, the surface with 2 Cl and 2 NH₃ on its Co atom is metastable by about 0.7 eV.", "r²SCAN+rVV10": -1.18, "rev-vdW-DF2": -0.93, "RPBE": -0.5}, {"member": "PMe₃", "note": "[Co with 2 Cl and 1 PMe₃] + PMe₃ → [Co with 2 Cl and 2 PMe₃]. With 2 Cl and 2 PMe₃, a ligand is mainly bonded to a terrace atom. PMe₃ is trimethylphosphine. By a learned potential, the surface with 2 Cl and 1 PMe₃ on its Co atom is metastable by about 2.5 eV. Its own record lists a doubt.", "r²SCAN+rVV10": -1.25, "rev-vdW-DF2": -1.14, "RPBE": 0.13}], "agreement": {"margin": 0.03, "rev-vdW-DF2 against r²SCAN+rVV10": {"on_each_member's_sign": {"agree": 3, "disagree": 0}, "on_each_pair's_order": {"agree": 3, "disagree": 0}, "mean_difference": 0.15, "mean_absolute_difference_as_percent_of_the_mean_size": 11.7, "mean_absolute_difference_in_changes_between_members_as_percent_of_their_mean_size": 64.0}, "RPBE against r²SCAN+rVV10": {"on_each_member's_sign": {"agree": 2, "disagree": 1}, "on_each_pair's_order": {"agree": 2, "disagree": 1}, "mean_difference": 0.873, "mean_absolute_difference_as_percent_of_the_mean_size": 67.9, "mean_absolute_difference_in_changes_between_members_as_percent_of_their_mean_size": 328.0}}}, {"quantity": "the energy for the atom to leave with its ligands, in eV", "methods_and_checks": ["A model of a step in thermal atomic layer etching. Materials and reagents are varied systematically, so this pair needn't be a known or workable etch. Each value is the energy of its equation's right side less the left, so a large positive one is a very unfavourable step. What isn't in square brackets is a gas. Each gas is the one written molecule, though some would condense or form dimers, as those of Al and Ga do strongly. Plane-wave PAW DFT, with no zero-point terms. Learned potentials proposed the structures, r²SCAN+rVV10 converged them, and any other method is a single point on those. RPBE has no dispersion term, so can put a state that dispersion binds, as it does a large adsorbed molecule, far too high. This sort of step hasn't been checked against measurements on surfaces."], "members": [{"member": "CO", "note": "[Co with 2 Cl and 2 CO] → [flat surface] + CoCl₂(CO)₂. No carbonyl was checked against measurements, and these methods may all bind CO far too strongly. The hybrids bind two CO to gaseous CoCl₂, NiCl₂ and CuCl 24 to 59% more weakly than r²SCAN+rVV10 does. In r²SCAN+rVV10 another spin of CoCl₂(CO)₂ lies within 0.3 eV, which the other methods didn't calculate and may prefer. By a learned potential, the surface with 2 Cl and 2 CO on its Co atom is metastable by about 1.2 eV.", "r²SCAN+rVV10": 4.52, "rev-vdW-DF2": 3.82, "RPBE": 1.98}, {"member": "NH₃", "note": "[Co with 2 Cl and 2 NH₃] → [flat surface] + CoCl₂(NH₃)₂. In r²SCAN+rVV10 another spin of CoCl₂(NH₃)₂ lies within 0.3 eV, which the other methods didn't calculate and may prefer. By a learned potential, the surface with 2 Cl and 2 NH₃ on its Co atom is metastable by about 0.7 eV.", "r²SCAN+rVV10": 3.45, "rev-vdW-DF2": 3.03, "RPBE": 1.22}, {"member": "PMe₃", "note": "[Co with 2 Cl and 2 PMe₃] → [flat surface] + CoCl₂(PMe₃)₂. With 2 Cl and 2 PMe₃, a ligand is mainly bonded to a terrace atom. In r²SCAN+rVV10 another spin of CoCl₂(PMe₃)₂ lies within 0.3 eV, which the other methods didn't calculate and may prefer. By a learned potential, the surface with 2 Cl and 2 PMe₃ on its Co atom is metastable by about 2.0 eV. Its own record lists a doubt.", "r²SCAN+rVV10": 3.62, "rev-vdW-DF2": 3.14, "RPBE": 0.45}], "agreement": {"margin": 0.03, "all methods but RPBE": {"on_each_member's_sign": {"agree": 3, "disagree": 0}, "on_each_pair's_order": {"agree": 3, "disagree": 0}}, "all methods": {"on_each_member's_sign": {"agree": 3, "disagree": 0}, "on_each_pair's_order": {"agree": 2, "disagree": 1}}, "rev-vdW-DF2 against r²SCAN+rVV10": {"on_each_member's_sign": {"agree": 3, "disagree": 0}, "on_each_pair's_order": {"agree": 3, "disagree": 0}, "mean_difference": -0.533, "mean_absolute_difference_as_percent_of_the_mean_size": 13.8, "mean_absolute_difference_in_changes_between_members_as_percent_of_their_mean_size": 26.2}, "RPBE against r²SCAN+rVV10": {"on_each_member's_sign": {"agree": 3, "disagree": 0}, "on_each_pair's_order": {"agree": 2, "disagree": 1}, "mean_difference": -2.65, "mean_absolute_difference_as_percent_of_the_mean_size": 68.5, "mean_absolute_difference_in_changes_between_members_as_percent_of_their_mean_size": 87.9}}}, {"quantity": "the energy of the whole removal from this site, in eV", "methods_and_checks": ["A model of a step in thermal atomic layer etching. Materials and reagents are varied systematically, so this pair needn't be a known or workable etch. Each value is the energy of its equation's right side less the left, so a large positive one is a very unfavourable step. What isn't in square brackets is a gas. Each gas is the one written molecule, though some would condense or form dimers, as those of Al and Ga do strongly. Plane-wave PAW DFT, with no zero-point terms. Learned potentials proposed the structures, r²SCAN+rVV10 converged them, and any other method is a single point on those. RPBE has no dispersion term, so can put a state that dispersion binds, as it does a large adsorbed molecule, far too high. This sort of step hasn't been checked against measurements on surfaces."], "members": [{"member": "CO", "note": "[surface] + 2 HCl + 2 CO → [flat surface] + CoCl₂(CO)₂ + H₂. No carbonyl was checked against measurements, and these methods may all bind CO far too strongly. The hybrids bind two CO to gaseous CoCl₂, NiCl₂ and CuCl 24 to 59% more weakly than r²SCAN+rVV10 does. In r²SCAN+rVV10 another spin of CoCl₂(CO)₂ lies within 0.3 eV, which the other methods didn't calculate and may prefer.", "r²SCAN+rVV10": -1.9, "rev-vdW-DF2": -1.91, "RPBE": -1.6}, {"member": "NH₃", "note": "[surface] + 2 HCl + 2 NH₃ → [flat surface] + CoCl₂(NH₃)₂ + H₂. In r²SCAN+rVV10 another spin of CoCl₂(NH₃)₂ lies within 0.3 eV, which the other methods didn't calculate and may prefer.", "r²SCAN+rVV10": -2.29, "rev-vdW-DF2": -1.62, "RPBE": -1.54}, {"member": "PMe₃", "note": "[surface] + 2 HCl + 2 PMe₃ → [flat surface] + CoCl₂(PMe₃)₂ + H₂. In r²SCAN+rVV10 another spin of CoCl₂(PMe₃)₂ lies within 0.3 eV, which the other methods didn't calculate and may prefer. Its own record lists a doubt.", "r²SCAN+rVV10": -2.97, "rev-vdW-DF2": -2.44, "RPBE": -2.05}], "agreement": {"margin": 0.03, "all methods but RPBE": {"on_each_member's_sign": {"agree": 3, "disagree": 0}, "on_each_pair's_order": {"agree": 2, "disagree": 1}}, "all methods": {"on_each_member's_sign": {"agree": 3, "disagree": 0}, "on_each_pair's_order": {"agree": 2, "disagree": 1}}, "rev-vdW-DF2 against r²SCAN+rVV10": {"on_each_member's_sign": {"agree": 3, "disagree": 0}, "on_each_pair's_order": {"agree": 2, "disagree": 1}, "mean_difference": 0.397, "mean_absolute_difference_as_percent_of_the_mean_size": 16.9, "mean_absolute_difference_in_changes_between_members_as_percent_of_their_mean_size": 63.6}, "RPBE against r²SCAN+rVV10": {"on_each_member's_sign": {"agree": 3, "disagree": 0}, "on_each_pair's_order": {"agree": 2, "disagree": 1}, "mean_difference": 0.657, "mean_absolute_difference_as_percent_of_the_mean_size": 27.5, "mean_absolute_difference_in_changes_between_members_as_percent_of_their_mean_size": 57.9}}}, {"quantity": "the energy of the whole removal from the bulk crystal, in eV", "methods_and_checks": ["A model of a step in thermal atomic layer etching. Materials and reagents are varied systematically, so this pair needn't be a known or workable etch. Each value is the energy of its equation's right side less the left, so a large positive one is a very unfavourable step. What isn't in square brackets is a gas. Each gas is the one written molecule, though some would condense or form dimers, as those of Al and Ga do strongly. Plane-wave PAW DFT, with no zero-point terms. Learned potentials proposed the structures, r²SCAN+rVV10 converged them, and any other method is a single point on those. RPBE has no dispersion term, so can put a state that dispersion binds, as it does a large adsorbed molecule, far too high. This sort of step hasn't been checked against measurements on surfaces."], "members": [{"member": "CO", "note": "[Co's share of the crystal] + 2 HCl + 2 CO → CoCl₂(CO)₂ + H₂. No carbonyl was checked against measurements, and these methods may all bind CO far too strongly. The hybrids bind two CO to gaseous CoCl₂, NiCl₂ and CuCl 24 to 59% more weakly than r²SCAN+rVV10 does. In r²SCAN+rVV10 another spin of CoCl₂(CO)₂ lies within 0.3 eV, which the other methods didn't calculate and may prefer.", "r²SCAN+rVV10": -1.05, "rev-vdW-DF2": -0.84, "RPBE": -0.75}, {"member": "NH₃", "note": "[Co's share of the crystal] + 2 HCl + 2 NH₃ → CoCl₂(NH₃)₂ + H₂. In r²SCAN+rVV10 another spin of CoCl₂(NH₃)₂ lies within 0.3 eV, which the other methods didn't calculate and may prefer.", "r²SCAN+rVV10": -1.44, "rev-vdW-DF2": -0.55, "RPBE": -0.7}, {"member": "PMe₃", "note": "[Co's share of the crystal] + 2 HCl + 2 PMe₃ → CoCl₂(PMe₃)₂ + H₂. In r²SCAN+rVV10 another spin of CoCl₂(PMe₃)₂ lies within 0.3 eV, which the other methods didn't calculate and may prefer. Its own record lists a doubt.", "r²SCAN+rVV10": -2.12, "rev-vdW-DF2": -1.36, "RPBE": -1.21}], "agreement": {"margin": 0.03, "all methods but RPBE": {"on_each_member's_sign": {"agree": 3, "disagree": 0}, "on_each_pair's_order": {"agree": 2, "disagree": 1}}, "all methods": {"on_each_member's_sign": {"agree": 3, "disagree": 0}, "on_each_pair's_order": {"agree": 2, "disagree": 1}}, "rev-vdW-DF2 against r²SCAN+rVV10": {"on_each_member's_sign": {"agree": 3, "disagree": 0}, "on_each_pair's_order": {"agree": 2, "disagree": 1}, "mean_difference": 0.62, "mean_absolute_difference_as_percent_of_the_mean_size": 40.3, "mean_absolute_difference_in_changes_between_members_as_percent_of_their_mean_size": 63.6}, "RPBE against r²SCAN+rVV10": {"on_each_member's_sign": {"agree": 3, "disagree": 0}, "on_each_pair's_order": {"agree": 2, "disagree": 1}, "mean_difference": 0.65, "mean_absolute_difference_as_percent_of_the_mean_size": 42.3, "mean_absolute_difference_in_changes_between_members_as_percent_of_their_mean_size": 57.0}}}]}